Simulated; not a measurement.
{"material": "P4/nmm TmOI(001) on Fm-3m PbSe(100)", "family": "junctions of semiconductors and insulators", "design": {"substrate": "PbSe", "film": "TmOI", "fit": 1}, "method": "One abrupt interface between two stoichiometric slabs in vacuum, at 0 K, with the film strained to the substrate. Indices are on the axes of each space group's standard setting. Each crystal was relaxed beforehand in r²SCAN+rVV10 in VASP. The learned potential PET-MAD ranked its faces and endings, and with D3 chose the arrangement, and but for magnetic metals and some other magnets set the film's thinning and inner displacements and each slab's far face, which DFT holds as they are. r²SCAN+rVV10 in our DFT code (PAW, 480 eV, dipole correction) relaxed up to 6 Å on each side of the interface, and the same atoms of each slab alone, for up to three pairs of endings. The values are those of the pair with the highest work of separation less the cost of its two cuts, which is the potential's less what the bare slabs gain in DFT. Band edges are those of the unstrained bulk crystals in HSE06, plus any spin–orbit shift, lined up by the atoms' potentials in each slab's middle, and followed to the interface along any field there. The spin–orbit shifts of PbSe are HSE06's own, on that build. They're how far the whole zone's edges move, against the mean potential, when the coupling is turned on. The spin–orbit shifts of TmOI are from r²SCAN in VASP.", "check_against_measurements": {"summary": "The valence offsets were compared with published measurements on 103 pairs, whatever face was measured, and the conduction offsets on 40, many of them derived from measured gaps. They were 0.91 and 0.93 eV off (root mean square). Half of the valence offsets were within 0.38 eV, but 19 missed by over 1 eV, and the worst by 3.9 eV. Sorted afterwards, those with a face that is said to be made neutral by a partly filled plane, or with a warning of a field, did no better than predicting no change, and those with a gap of over 6 eV were about 1.2 eV off. The work and the dipole are unchecked. About a fifth of the library was added after this comparison: most of its magnets, ordered alloys and semimetals, every crystal of over 24 atoms, and those with Pr, Nd or a noble gas.", "properties": {"valence offset": {"bar": "missed, with a mean error in a change of 0.92 eV, against a bar of 0.35 and 1.76 for predicting no change", "least_change_taken_as_resolved": "0.95 eV"}, "conduction offset": {"bar": "missed, with a mean error in a change of 0.70 eV, against a bar of 0.35 and 1.42 for predicting no change", "least_change_taken_as_resolved": "0.95 eV"}}}, "known_limit": "Where our DFT code holds a lanthanide's 4f shell in the core, it uses pslibrary's PAW files with an added f projector. That projector was set by agreement with VASP, so a repeat in VASP isn't wholly independent. Our DFT code often warns that a k-mesh, which is shifted off Γ, lacks the crystal's symmetry. For 107 bulk crystals with that warning, the HSE06 gaps were within 0.1 eV of VASP's. Its effect on the slabs is untested.", "warnings": ["The 4f electrons of Tm are held in the core, as for a trivalent atom, by pslibrary's PAW files with an added f projector that was set by agreement with VASP.", "Nothing tests how far the two crystals would react in time, or whether this interface could be grown. Other faces, endings or oxygen contents can give very different values."], "caution": "Some of these results are doubtful; see the notes after them.", "substrate": {"formula": "PbSe", "space_group": "Fm-3m", "lattice_lengths_A": [6.145, 6.145, 6.145], "face": "(100)", "cells_in_the_ending": 1, "outer_planes_before_relaxing": "PbSe, PbSe at 3.1 Å", "on_the_relaxed_bare_face": "each element's outermost atom lies at a depth of 0.0 Å for Se and 0.0 Å for Pb", "hse06_gap_eV": 0.15, "r2scan_rvv10_gap_without_spin_orbit_coupling_eV": 0.57, "spin_orbit_coupling_included": true, "bare_ionisation_energy_eV": 4.46, "bare_electron_affinity_eV": 4.3}, "film": {"formula": "TmOI", "space_group": "P4/nmm", "lattice_lengths_A": null, "face": "(001)", "cells_in_the_ending": 1, "outer_planes_before_relaxing": "I, Tm at 1.9 Å, O₂ at 3.0 Å", "on_the_relaxed_bare_face": "each element's outermost atom lies at a depth of 0.0 Å for I, 1.9 Å for Tm and 2.9 Å for O", "note": "The lattice lengths are the unstrained crystal's, and the bare levels the strained film's.", "hse06_gap_eV": 4.01, "r2scan_rvv10_gap_without_spin_orbit_coupling_eV": 3.72, "spin_orbit_coupling_included": true, "bare_ionisation_energy_eV": 6.54, "bare_electron_affinity_eV": 2.54}, "fit": null, "values": {"valence_offset_eV": -2.29, "conduction_offset_eV": 1.56, "work_of_separation_J_per_m2": 0.27, "shortest_distance_across_A": 3.71, "interface_dipole_eV": -0.21, "alignment": "straddling (type I), with the lower conduction edge in PbSe and the higher valence edge in PbSe"}, "standard_errors": {}, "definitions": {"valence_offset_eV": "The film's valence edge less the substrate's.", "conduction_offset_eV": "The film's conduction edge less the substrate's.", "work_of_separation_J_per_m2": "The energy to part the interface into two relaxed slabs, with the film still strained.", "shortest_distance_across_A": "The shortest distance between an atom of the substrate and one of the film.", "interface_dipole_eV": "How far joining raises the film's levels against the substrate's, from where a common vacuum level puts them."}, "search": ["the learned potential PET-MAD, with D3's dispersion, relaxed 32 placings, and has a work of separation of 0.30 J/m² for this one", "PbSe ends, before relaxing and in one cell of its face, in PbSe, PbSe at 3.1 Å", "TmOI ends, before relaxing and in one cell of its face, in I, Tm at 1.9 Å, O₂ at 3.0 Å", "the potential has no spin, and was given Y in place of Tm"], "other_endings": [], "bonding": "shortest distance across 3.71 Å (I–Pb, the film's atom first); contacts within 1.17 times their covalent radii and 0.7 Å of both atoms' shortest: none", "structure": {"cell_A": [[8.69, 0.0, 0.0], [0.0, 8.69, 0.0], [0.0, 0.0, 53.76]], "symbols": "Pb Se Pb Se Pb Se Pb Se Pb Se Pb Se Pb Se Pb Se Pb Se Pb Se Pb Se Pb Se Pb Se Pb Se Pb Se Pb Se Pb Se Pb Se Pb Se Pb Se Pb Se Pb Se Pb Se Pb Se Pb Se Pb Se Pb Se Pb Se Pb Se Pb Se Pb Se Pb Se I Tm O O Tm I I Tm O O Tm I I Tm O O Tm I I Tm O O Tm I I Tm O O Tm I I Tm O O Tm I I Tm O O Tm I I Tm O O Tm I I Tm O O Tm I I Tm O O Tm I", "substrate_atoms": 64, "positions_from_the_learned_potential_A": [[2.17, 2.17, 6.78], [8.69, 8.68, 6.76], [8.69, 8.69, 9.65], [2.17, 2.17, 9.66], [2.17, 2.17, 12.86], [0.0, 0.0, 12.86], [0.0, 0.0, 15.93], [2.17, 2.17, 15.93], [2.17, 2.17, 19.01], [0.0, 0.0, 19.01], [0.0, 0.0, 22.08], [2.17, 2.17, 22.08], [2.17, 2.16, 25.29], [8.69, 8.68, 25.29], [8.68, 8.65, 28.21], [2.18, 2.15, 28.16], [2.17, 6.52, 6.78], [8.69, 4.34, 6.76], [8.69, 4.34, 9.65], [2.17, 6.51, 9.66], [2.17, 6.52, 12.86], [0.0, 4.35, 12.86], [0.0, 4.35, 15.93], [2.17, 6.52, 15.93], [2.17, 6.52, 19.01], [0.0, 4.35, 19.01], [0.0, 4.35, 22.08], [2.17, 6.52, 22.08], [2.17, 6.51, 25.29], [8.69, 4.34, 25.33], [8.68, 4.32, 28.24], [2.19, 6.51, 28.16], [6.51, 2.17, 6.78], [4.34, 8.68, 6.76], [4.34, 8.69, 9.65], [6.51, 2.17, 9.66], [6.52, 2.17, 12.86], [4.35, 0.0, 12.86], [4.35, 0.0, 15.93], [6.52, 2.17, 15.93], [6.52, 2.17, 19.01], [4.35, 0.0, 19.01], [4.35, 0.0, 22.08], [6.52, 2.17, 22.08], [6.51, 2.17, 25.3], [4.35, 8.68, 25.21], [4.34, 8.66, 28.15], [6.5, 2.17, 28.17], [6.51, 6.52, 6.78], [4.34, 4.34, 6.76], [4.34, 4.34, 9.65], [6.51, 6.51, 9.66], [6.52, 6.52, 12.86], [4.35, 4.35, 12.86], [4.35, 4.35, 15.93], [6.52, 6.52, 15.93], [6.52, 6.52, 19.01], [4.35, 4.35, 19.01], [4.35, 4.35, 22.08], [6.52, 6.52, 22.08], [6.52, 6.51, 25.3], [4.34, 4.33, 25.29], [4.33, 4.31, 28.21], [6.53, 6.53, 28.17], [6.96, 7.77, 47.0], [0.88, 6.9, 45.09], [0.01, 8.64, 43.99], [7.83, 6.03, 43.99], [6.96, 7.77, 42.89], [0.87, 6.9, 41.01], [6.96, 7.77, 37.79], [0.87, 6.91, 35.9], [0.0, 8.64, 34.8], [7.82, 6.04, 34.8], [6.96, 7.77, 33.71], [0.83, 6.9, 31.78], [0.01, 4.29, 47.0], [2.62, 3.43, 45.09], [1.75, 5.16, 43.99], [0.88, 2.56, 43.99], [0.01, 4.3, 42.89], [2.61, 3.43, 41.01], [0.01, 4.29, 37.79], [2.61, 3.43, 35.9], [1.74, 5.17, 34.8], [0.87, 2.56, 34.8], [0.0, 4.3, 33.72], [2.61, 3.46, 31.78], [3.48, 6.03, 47.0], [6.09, 5.16, 45.09], [5.22, 6.9, 43.99], [4.35, 4.29, 43.99], [3.48, 6.03, 42.89], [6.09, 5.16, 41.01], [3.48, 6.03, 37.79], [6.09, 5.17, 35.9], [5.22, 6.9, 34.78], [4.35, 4.3, 34.8], [3.48, 6.03, 33.71], [6.08, 5.12, 31.77], [5.22, 2.55, 47.0], [7.83, 1.69, 45.09], [6.96, 3.43, 43.99], [6.09, 0.82, 43.99], [5.22, 2.56, 42.89], [7.83, 1.69, 41.01], [5.22, 2.56, 37.79], [7.82, 1.69, 35.9], [6.96, 3.43, 34.8], [6.09, 0.82, 34.78], [5.22, 2.57, 33.71], [7.86, 1.68, 31.78], [1.74, 0.82, 47.0], [4.36, 8.64, 45.09], [3.48, 1.69, 43.99], [2.62, 7.77, 43.99], [1.74, 0.82, 42.89], [4.35, 8.64, 41.01], [1.74, 0.82, 37.79], [4.35, 8.64, 35.89], [3.48, 1.69, 34.78], [2.61, 7.77, 34.78], [1.73, 0.83, 33.71], [4.35, 8.64, 31.74]], "relaxed_positions_A": [[2.17, 2.17, 6.78], [8.69, 8.68, 6.76], [8.69, 8.69, 9.65], [2.17, 2.17, 9.66], [2.17, 2.17, 12.86], [0.0, 0.0, 12.86], [0.0, 0.0, 15.93], [2.17, 2.17, 15.93], [2.17, 2.17, 19.01], [0.0, 0.0, 19.01], [0.0, 0.0, 22.08], [2.17, 2.17, 22.08], [2.17, 2.16, 25.26], [8.69, 8.68, 25.28], [8.68, 8.67, 28.16], [2.17, 2.15, 28.16], [2.17, 6.52, 6.78], [8.69, 4.34, 6.76], [8.69, 4.34, 9.65], [2.17, 6.51, 9.66], [2.17, 6.52, 12.86], [0.0, 4.35, 12.86], [0.0, 4.35, 15.93], [2.17, 6.52, 15.93], [2.17, 6.52, 19.01], [0.0, 4.35, 19.01], [0.0, 4.35, 22.08], [2.17, 6.52, 22.08], [2.17, 6.51, 25.26], [8.69, 4.34, 25.3], [8.68, 4.33, 28.18], [2.19, 6.51, 28.16], [6.51, 2.17, 6.78], [4.34, 8.68, 6.76], [4.34, 8.69, 9.65], [6.51, 2.17, 9.66], [6.52, 2.17, 12.86], [4.35, 0.0, 12.86], [4.35, 0.0, 15.93], [6.52, 2.17, 15.93], [6.52, 2.17, 19.01], [4.35, 0.0, 19.01], [4.35, 0.0, 22.08], [6.52, 2.17, 22.08], [6.51, 2.16, 25.26], [4.34, 8.68, 25.21], [4.34, 8.67, 28.11], [6.5, 2.17, 28.17], [6.51, 6.52, 6.78], [4.34, 4.34, 6.76], [4.34, 4.34, 9.65], [6.51, 6.51, 9.66], [6.52, 6.52, 12.86], [4.35, 4.35, 12.86], [4.35, 4.35, 15.93], [6.52, 6.52, 15.93], [6.52, 6.52, 19.01], [4.35, 4.35, 19.01], [4.35, 4.35, 22.08], [6.52, 6.52, 22.08], [6.52, 6.51, 25.27], [4.34, 4.34, 25.28], [4.34, 4.33, 28.16], [6.52, 6.53, 28.17], [6.96, 7.77, 46.89], [0.88, 6.9, 44.98], [0.01, 8.64, 43.88], [7.83, 6.03, 43.88], [6.96, 7.77, 42.78], [0.87, 6.9, 40.89], [6.96, 7.77, 37.68], [0.88, 6.9, 35.8], [0.0, 8.64, 34.77], [7.82, 6.03, 34.76], [6.96, 7.77, 33.72], [0.83, 6.9, 31.83], [0.0, 4.3, 46.89], [2.62, 3.43, 44.98], [1.75, 5.17, 43.88], [0.88, 2.56, 43.88], [0.0, 4.3, 42.78], [2.61, 3.43, 40.89], [0.0, 4.3, 37.68], [2.61, 3.42, 35.8], [1.74, 5.17, 34.76], [0.87, 2.56, 34.76], [0.0, 4.3, 33.72], [2.61, 3.46, 31.83], [3.48, 6.03, 46.89], [6.09, 5.17, 44.98], [5.22, 6.9, 43.88], [4.35, 4.3, 43.88], [3.48, 6.04, 42.78], [6.09, 5.17, 40.89], [3.48, 6.03, 37.68], [6.09, 5.17, 35.8], [5.22, 6.9, 34.75], [4.35, 4.3, 34.77], [3.48, 6.03, 33.72], [6.08, 5.13, 31.83], [5.22, 2.56, 46.89], [7.83, 1.69, 44.98], [6.96, 3.43, 43.88], [6.09, 0.82, 43.88], [5.22, 2.56, 42.78], [7.82, 1.69, 40.89], [5.22, 2.56, 37.68], [7.82, 1.69, 35.8], [6.96, 3.43, 34.76], [6.09, 0.82, 34.75], [5.22, 2.57, 33.72], [7.86, 1.68, 31.83], [1.74, 0.82, 46.89], [4.35, 8.64, 44.98], [3.48, 1.69, 43.88], [2.61, 7.77, 43.88], [1.74, 0.82, 42.78], [4.35, 8.64, 40.89], [1.74, 0.82, 37.68], [4.35, 8.64, 35.79], [3.48, 1.69, 34.75], [2.61, 7.77, 34.75], [1.73, 0.82, 33.72], [4.35, 8.64, 31.81]], "largest_force_eV_per_A": 0.033}, "notes_on_the_results": {"warnings": ["Spin–orbit coupling may close or invert PbSe's gap, so its edges may be out by a few tenths of an eV.", "In the slab of TmOI, the elements' potentials have shifted from the bulk's by amounts that differ by 0.39 eV, and their mean places its edges.", "The comparison with measurements had no search of the whole zone, and took every spin–orbit shift from r²SCAN, so it doesn't test how the edges of PbSe are found here."], "why_null": "Values of lattice_lengths_A and fit that aren't known to be sound are left out."}, "run_times": ["structure search with the learned potential PET-MAD and D3 (124 atoms): 122 s on 16 vCPUs (AMD EPYC).", "r²SCAN+rVV10 potentials and edges of a bulk crystal in our DFT code, 2 runs (2 to 6 atoms): 4 to 6 s each on 16 vCPUs (AMD EPYC).", "HSE06 band edges of a bulk crystal in our DFT code (2 atoms): 6 s on 16 vCPUs (AMD EPYC).", "HSE06 band edges of a bulk crystal in our DFT code (6 atoms): 29 s on 16 vCPUs (AMD EPYC).", "r²SCAN+rVV10 relaxation of a slab in our DFT code, 3 runs (60 to 124 atoms): 78 to 224 s each on 16 vCPUs (AMD EPYC, Intel Xeon).", "r²SCAN+rVV10 single point of a slab in our DFT code, 3 runs (60 to 124 atoms): 26 to 578 s each on 16 vCPUs (AMD EPYC, Intel Xeon).", "HSE06 band edges of PbSe, at listed points and over the zone, in our DFT code (2 atoms): 9 s on 16 vCPUs (Intel Xeon).", "HSE06 band edges of PbSe over the zone, without and with spin–orbit coupling, each started from r²SCAN, in our DFT code (2 atoms): 41 s on 16 vCPUs (Intel Xeon).", "HSE06 band edges of TmOI, at listed points and over the zone, in our DFT code (6 atoms): 10 s on 16 vCPUs (AMD EPYC)."]}